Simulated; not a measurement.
{"material": "Im-3m W(110) on C2/m Y₂Si₂O₇(010)", "family": "metals on semiconductors and insulators", "design": {"substrate": "Y2Si2O7", "film": "W", "fit": 1}, "method": "One abrupt interface between two stoichiometric slabs in vacuum, at 0 K, with the film strained to the substrate. Indices are on the axes of each space group's standard setting. Each crystal was relaxed beforehand in r²SCAN+rVV10 in VASP. The learned potential PET-MAD ranked its faces and endings, and with D3 chose the arrangement, and but for magnetic metals and some other magnets set the film's thinning and inner displacements and each slab's far face, which DFT holds as they are. r²SCAN+rVV10 in our DFT code (PAW, 480 eV, dipole correction) relaxed up to 6 Å on each side of the interface, and the same atoms of each slab alone, for up to three pairs of endings. The values are those of the pair with the highest work of separation less the cost of its two cuts, which is the potential's less what the bare slabs gain in DFT. Band edges are those of the unstrained bulk crystals in HSE06, plus any spin–orbit shift from r²SCAN in VASP, lined up by the atoms' potentials in each slab's middle, and followed to the interface along any field there.", "check_against_measurements": {"summary": "The barriers were compared with published measurements on 249 pairs, whatever face was measured and with a pair's two barriers related by its measured gap, and were 0.45 eV off for electrons and 0.53 for holes (root mean square), with the largest misses on wide gaps. Their differences between two substrates under one metal beat predicting none, though for electrons only narrowly without the gaps of over 5 eV, but those between two metals on one substrate didn't: they were 0.44 eV off against 0.38, though 70% of those measured at 0.2 eV or more had the right sign. The works were compared with those of 62 pairs, mostly from liquid drops on ceramics or glass and then raised by 28% (the median by which the solid metals' calculated surface energies exceed their liquids' measured surface tensions), and were 0.76 J/m² too high on average, most of all on nitrides, SiC and diamond, and their differences were worse than predicting none (1.04 against 0.54 J/m²). The dipole is unchecked. Where two metals' barriers were calculated to differ by 0.65 eV or more, the measured difference was typically a third of that, so a ranking of metals is the calculation's, and may not hold in real contacts. The 25 electron barriers that were calculated at 0.6 eV or less, with 1.5 eV or more for holes, were 0.5 eV too low on average. About a fifth of the library was added after this comparison: most of its magnets, ordered alloys and semimetals, every crystal of over 24 atoms, and those with Pr, Nd or a noble gas. Eleven electron barriers with those metals, seven of them Cr's, were then 0.77 eV off, or 0.43 without Cr on BN, which was 2.2 eV too low. Three more were stopped unfinished.", "properties": {"electron barrier": {"bar": "missed, with an error in a change of substrate of 0.63 eV, against a bar of 0.40 and 1.31 for predicting no change", "least_change_taken_as_resolved": "0.65 eV"}, "hole barrier": {"bar": "missed, with an error in a change of substrate of 0.80 eV, against a bar of 0.40 and 1.71 for predicting no change", "least_change_taken_as_resolved": "0.8 eV"}}, "failed": {"a barrier's change between two metals on one substrate": "an error of 0.44 eV, against a bar of 0.40 and 0.38 for predicting no change", "work of separation": "an error in a change of 1.04 J/m², against a bar of 0.45 and 0.54 for predicting no change"}}, "warnings": ["Nothing tests how far the two crystals would react in time, or whether this interface could be grown. Other faces, endings or oxygen contents can give very different values."], "caution": "Some of these results are doubtful; see the notes after them.", "substrate": {"formula": "Y2Si2O7", "space_group": "C2/m", "lattice_lengths_A": [6.876, 8.965, 4.718], "face": "(010)", "cells_in_the_ending": 1, "outer_planes_before_relaxing": "Y, O₂ at 0.4 Å, Si₂O₃ at 1.7 Å", "on_the_relaxed_bare_face": "each element's outermost atom lies at a depth of 0.0 Å for Y, 0.1 Å for O and 1.4 Å for Si", "hse06_gap_eV": 6.62, "r2scan_rvv10_gap_without_spin_orbit_coupling_eV": 5.37, "spin_orbit_coupling_included": true, "bare_ionisation_energy_eV": 6.27, "bare_electron_affinity_eV": -0.34}, "film": {"formula": "W", "space_group": "Im-3m", "lattice_lengths_A": [3.159, 3.159, 3.159], "face": "(110)", "cells_in_the_ending": 1, "outer_planes_before_relaxing": "W, W at 2.2 Å", "note": "The lattice lengths are the unstrained crystal's, and the bare levels the strained film's.", "bare_work_function_eV": 4.98}, "fit": "9 cells of W(110) on 2 of Y₂Si₂O₇(010), with [3-31] along [100], in 63.5 Å² and 164 atoms; the film is strained by +1.4% and −1.4% in the plane and +0.1% along its normal", "values": {"electron_barrier_eV": 2.14, "hole_barrier_eV": 4.48, "work_of_separation_J_per_m2": 1.1, "shortest_distance_across_A": 2.17, "interface_dipole_eV": 3.19}, "standard_errors": {}, "definitions": {"electron_barrier_eV": "The substrate's conduction edge less the Fermi level.", "hole_barrier_eV": "The Fermi level less the substrate's valence edge.", "work_of_separation_J_per_m2": "The energy to part the interface into two relaxed slabs, with the film still strained.", "shortest_distance_across_A": "The shortest distance between an atom of the substrate and one of the film.", "interface_dipole_eV": "How far joining raises the film's levels against the substrate's, from where a common vacuum level puts them."}, "search": ["the learned potential PET-MAD, with D3's dispersion, relaxed 32 placings, and has a work of separation of 1.17 J/m² for this one", "Y₂Si₂O₇ ends, before relaxing and in one cell of its face, in Y, O₂ at 0.4 Å, Si₂O₃ at 1.7 Å"], "other_endings": [], "bonding": "shortest distance across 2.17 Å (W–O, the film's atom first); contacts within 1.17 times their covalent radii and 0.7 Å of both atoms' shortest: W–O 6.3 per nm² at 2.17–2.24 Å, W–Y 6.3 per nm² at 2.72–3.38 Å", "structure": {"cell_A": [[-1.398, 6.732, 0.0], [-9.435, 0.0, 0.0], [0.0, 0.0, 48.0]], "symbols": "Y O O Si Si O O O O O Y Y O O Si Si O O O O O Y Y O O Si Si O O O O O Y Y O O Si Si O O O O O Y Y O O Si Si O O O O O Y Y O O Si Si O O O O O Y Y O O Si Si O O O O O Y Y O O Si Si O O O O O Y Y O O Si Si O O O O O Y Y O O Si Si O O O O O Y W W W W W W W W W W W W W W W W W W W W W W W W W W W W W W W W W W W W W W W W W W W W W W W W W W W W W W", "substrate_atoms": 110, "positions_from_the_learned_potential_A": [[-5.42, 3.37, 6.85], [-3.86, 1.82, 6.9], [-2.26, 4.91, 6.9], [-3.04, 5.27, 8.27], [-3.08, 1.46, 8.27], [-3.76, 6.73, 8.27], [-4.3, 4.23, 8.43], [-1.82, 2.5, 8.43], [-2.1, 5.16, 9.62], [-4.01, 1.57, 9.62], [-5.42, 3.37, 10.15], [-4.72, 0.0, 11.06], [-4.7, 4.97, 11.51], [-1.42, 1.76, 11.51], [-2.34, 1.9, 12.84], [-3.77, 4.84, 12.84], [-3.06, 3.37, 12.84], [-3.54, 0.81, 12.84], [-2.57, 5.93, 12.84], [-1.42, 1.78, 14.18], [-4.7, 4.96, 14.18], [-4.72, 0.0, 14.58], [-5.42, 3.37, 15.58], [-4.0, 1.59, 15.98], [-2.12, 5.14, 15.98], [-3.04, 5.26, 17.32], [-3.07, 1.47, 17.32], [-2.36, 0.0, 17.32], [-4.24, 4.17, 17.32], [-1.87, 2.56, 17.32], [-2.12, 5.14, 18.66], [-4.0, 1.59, 18.66], [-5.42, 3.37, 19.06], [-4.72, 0.0, 20.06], [-4.7, 4.96, 20.46], [-1.42, 1.78, 20.46], [-2.34, 1.9, 21.8], [-3.77, 4.84, 21.8], [-3.06, 3.37, 21.8], [-3.54, 0.81, 21.8], [-2.57, 5.93, 21.8], [-1.44, 1.76, 23.15], [-4.67, 4.97, 23.15], [-6.14, 6.7, 23.56], [-5.26, 3.34, 24.49], [-4.05, 1.44, 25.09], [-2.07, 5.3, 25.09], [-2.91, 5.36, 26.49], [-3.2, 1.38, 26.5], [-2.36, 0.0, 26.66], [-4.1, 4.23, 26.31], [-2.02, 2.51, 26.31], [-1.86, 5.16, 27.75], [-4.26, 1.58, 27.75], [-5.58, 3.59, 27.72], [-0.7, 3.37, 6.85], [-8.57, 1.82, 6.9], [-6.98, 4.91, 6.9], [-7.76, 5.27, 8.27], [-7.8, 1.46, 8.27], [-8.48, 6.73, 8.27], [-9.02, 4.23, 8.43], [-6.54, 2.5, 8.43], [-6.82, 5.16, 9.62], [-8.73, 1.57, 9.62], [-0.7, 3.37, 10.15], [-9.44, 0.0, 11.06], [-9.42, 4.97, 11.51], [-6.13, 1.76, 11.51], [-7.06, 1.9, 12.84], [-8.49, 4.84, 12.84], [-7.78, 3.37, 12.84], [-8.26, 0.81, 12.84], [-7.29, 5.93, 12.84], [-6.14, 1.78, 14.18], [-9.41, 4.96, 14.18], [-0.0, 0.0, 14.58], [-0.7, 3.37, 15.58], [-8.72, 1.59, 15.98], [-6.84, 5.14, 15.98], [-7.76, 5.26, 17.32], [-7.79, 1.47, 17.32], [-7.08, 0.0, 17.32], [-8.96, 4.17, 17.32], [-6.59, 2.56, 17.32], [-6.84, 5.14, 18.66], [-8.72, 1.59, 18.66], [-0.7, 3.37, 19.06], [-0.0, 0.0, 20.06], [-9.41, 4.96, 20.46], [-6.14, 1.78, 20.46], [-7.06, 1.9, 21.8], [-8.49, 4.84, 21.8], [-7.78, 3.37, 21.8], [-8.26, 0.81, 21.8], [-7.29, 5.93, 21.8], [-6.12, 1.79, 23.14], [-9.43, 4.94, 23.14], [-9.41, 0.03, 23.56], [-0.86, 3.4, 24.49], [-8.91, 1.65, 25.06], [-6.64, 5.09, 25.07], [-7.83, 5.31, 26.16], [-7.73, 1.42, 26.16], [-8.48, 6.73, 25.72], [-8.97, 4.19, 26.07], [-6.58, 2.54, 26.08], [-7.25, 5.28, 27.69], [-8.32, 1.45, 27.69], [-9.97, 3.15, 27.72], [-1.48, 3.37, 41.15], [-9.35, 3.37, 39.0], [-1.49, 3.37, 36.77], [-9.36, 3.37, 34.55], [-1.51, 3.4, 32.35], [-9.32, 3.44, 30.36], [-3.0, 5.61, 41.15], [-1.43, 5.61, 39.0], [-3.01, 5.61, 36.77], [-1.43, 5.62, 34.53], [-3.0, 5.62, 32.31], [-1.53, 5.58, 29.82], [-3.12, 1.12, 41.15], [-1.55, 1.12, 39.0], [-3.12, 1.13, 36.77], [-1.55, 1.12, 34.54], [-3.13, 1.12, 32.31], [-1.57, 1.14, 30.21], [-4.63, 3.37, 41.15], [-3.06, 3.37, 39.0], [-4.64, 3.37, 36.77], [-3.07, 3.37, 34.55], [-4.62, 3.34, 32.36], [-3.06, 3.37, 30.19], [-6.14, 5.61, 41.15], [-4.58, 5.61, 39.0], [-6.15, 5.61, 36.77], [-4.58, 5.62, 34.54], [-6.16, 5.65, 32.27], [-4.55, 5.6, 30.21], [-6.26, 1.12, 41.15], [-4.69, 1.12, 39.0], [-6.27, 1.13, 36.77], [-4.7, 1.12, 34.53], [-6.27, 1.06, 32.22], [-4.6, 1.15, 29.82], [-7.77, 3.37, 41.15], [-6.21, 3.37, 39.0], [-7.78, 3.37, 36.77], [-6.21, 3.37, 34.55], [-7.78, 3.37, 32.38], [-6.24, 3.29, 30.35], [-9.29, 5.61, 41.15], [-7.72, 5.61, 39.0], [-9.3, 5.61, 36.77], [-7.73, 5.62, 34.52], [-9.29, 5.68, 32.22], [-7.62, 5.55, 29.77], [-9.41, 1.12, 41.15], [-7.84, 1.12, 39.0], [-9.41, 1.13, 36.77], [-7.84, 1.12, 34.52], [-9.4, 1.09, 32.27], [-7.93, 1.19, 29.77]], "relaxed_positions_A": [[-5.42, 3.37, 6.85], [-3.86, 1.82, 6.9], [-2.26, 4.91, 6.9], [-3.04, 5.27, 8.27], [-3.08, 1.46, 8.27], [-3.76, 6.73, 8.27], [-4.3, 4.23, 8.43], [-1.82, 2.5, 8.43], [-2.1, 5.16, 9.62], [-4.01, 1.57, 9.62], [-5.42, 3.37, 10.15], [-4.72, 0.0, 11.06], [-4.7, 4.97, 11.51], [-1.42, 1.76, 11.51], [-2.34, 1.9, 12.84], [-3.77, 4.84, 12.84], [-3.06, 3.37, 12.84], [-3.54, 0.81, 12.84], [-2.57, 5.93, 12.84], [-1.42, 1.78, 14.18], [-4.7, 4.96, 14.18], [-4.72, 0.0, 14.58], [-5.42, 3.37, 15.58], [-4.0, 1.59, 15.98], [-2.12, 5.14, 15.98], [-3.04, 5.26, 17.32], [-3.07, 1.47, 17.32], [-2.36, 0.0, 17.32], [-4.24, 4.17, 17.32], [-1.87, 2.56, 17.32], [-2.12, 5.14, 18.66], [-4.0, 1.59, 18.66], [-5.42, 3.37, 19.06], [-4.72, 0.0, 20.06], [-4.7, 4.96, 20.46], [-1.42, 1.78, 20.46], [-2.34, 1.9, 21.8], [-3.77, 4.84, 21.8], [-3.06, 3.37, 21.8], [-3.54, 0.81, 21.8], [-2.57, 5.93, 21.8], [-1.44, 1.76, 23.14], [-4.68, 4.97, 23.14], [-6.14, 6.7, 23.58], [-5.26, 3.33, 24.49], [-4.03, 1.45, 25.08], [-2.08, 5.28, 25.08], [-2.93, 5.34, 26.49], [-3.19, 1.4, 26.49], [-2.36, 0.0, 26.66], [-4.11, 4.22, 26.31], [-2.01, 2.51, 26.31], [-1.89, 5.11, 27.75], [-4.23, 1.63, 27.75], [-5.61, 3.6, 27.72], [-0.7, 3.37, 6.85], [-8.57, 1.82, 6.9], [-6.98, 4.91, 6.9], [-7.76, 5.27, 8.27], [-7.8, 1.46, 8.27], [-8.48, 6.73, 8.27], [-9.02, 4.23, 8.43], [-6.54, 2.5, 8.43], [-6.82, 5.16, 9.62], [-8.73, 1.57, 9.62], [-0.7, 3.37, 10.15], [-9.44, 0.0, 11.06], [-9.42, 4.97, 11.51], [-6.13, 1.76, 11.51], [-7.06, 1.9, 12.84], [-8.49, 4.84, 12.84], [-7.78, 3.37, 12.84], [-8.26, 0.81, 12.84], [-7.29, 5.93, 12.84], [-6.14, 1.78, 14.18], [-9.41, 4.96, 14.18], [0.0, 0.0, 14.58], [-0.7, 3.37, 15.58], [-8.72, 1.59, 15.98], [-6.84, 5.14, 15.98], [-7.76, 5.26, 17.32], [-7.79, 1.47, 17.32], [-7.08, 0.0, 17.32], [-8.96, 4.17, 17.32], [-6.59, 2.56, 17.32], [-6.84, 5.14, 18.66], [-8.72, 1.59, 18.66], [-0.7, 3.37, 19.06], [0.0, 0.0, 20.06], [-9.41, 4.96, 20.46], [-6.14, 1.78, 20.46], [-7.06, 1.9, 21.8], [-8.49, 4.84, 21.8], [-7.78, 3.37, 21.8], [-8.26, 0.81, 21.8], [-7.29, 5.93, 21.8], [-6.12, 1.79, 23.13], [-9.43, 4.95, 23.13], [-9.41, 0.03, 23.58], [-0.86, 3.4, 24.49], [-8.91, 1.65, 25.05], [-6.65, 5.08, 25.05], [-7.82, 5.32, 26.16], [-7.73, 1.42, 26.16], [-8.48, 6.73, 25.68], [-8.97, 4.19, 26.07], [-6.58, 2.54, 26.07], [-7.23, 5.29, 27.67], [-8.33, 1.44, 27.67], [-9.94, 3.14, 27.72], [-1.48, 3.36, 41.16], [-9.35, 3.36, 39.01], [-1.49, 3.37, 36.78], [-9.36, 3.37, 34.55], [-1.51, 3.4, 32.35], [-9.3, 3.44, 30.35], [-3.0, 5.61, 41.16], [-1.43, 5.61, 39.01], [-3.0, 5.61, 36.78], [-1.42, 5.62, 34.54], [-3.0, 5.62, 32.32], [-1.52, 5.61, 29.83], [-3.11, 1.12, 41.16], [-1.54, 1.12, 39.01], [-3.12, 1.12, 36.78], [-1.55, 1.12, 34.54], [-3.13, 1.11, 32.32], [-1.58, 1.12, 30.21], [-4.63, 3.36, 41.16], [-3.06, 3.36, 39.01], [-4.63, 3.37, 36.78], [-3.06, 3.37, 34.56], [-4.62, 3.33, 32.35], [-3.06, 3.37, 30.22], [-6.14, 5.61, 41.16], [-4.57, 5.61, 39.01], [-6.15, 5.61, 36.78], [-4.58, 5.61, 34.54], [-6.16, 5.65, 32.27], [-4.54, 5.62, 30.21], [-6.26, 1.12, 41.16], [-4.69, 1.12, 39.01], [-6.27, 1.12, 36.78], [-4.7, 1.11, 34.54], [-6.27, 1.07, 32.24], [-4.6, 1.12, 29.84], [-7.77, 3.36, 41.16], [-6.2, 3.36, 39.01], [-7.78, 3.37, 36.78], [-6.2, 3.37, 34.56], [-7.78, 3.37, 32.39], [-6.26, 3.3, 30.35], [-9.29, 5.61, 41.16], [-7.72, 5.61, 39.01], [-9.29, 5.61, 36.78], [-7.72, 5.61, 34.53], [-9.29, 5.66, 32.24], [-7.65, 5.59, 29.85], [-9.4, 1.12, 41.16], [-7.83, 1.12, 39.01], [-9.41, 1.12, 36.78], [-7.84, 1.12, 34.53], [-9.4, 1.09, 32.27], [-7.9, 1.15, 29.85]], "largest_force_eV_per_A": 0.055}, "notes_on_the_results": {"known_limit": "Against measurements of liquid metals on crystals with a gap, this method's works of separation did worse than predicting no change. They are those of ideal, clean faces, and can be many times the measured ones, above all on diamond, SiC and nitrides. "}, "run_times": ["structure search with the learned potential PET-MAD and D3 (164 atoms): 439 s on 16 vCPUs (AMD EPYC).", "r²SCAN+rVV10 potentials and edges of a bulk crystal in our DFT code (11 atoms): 6 s on 16 vCPUs (AMD EPYC).", "HSE06 band edges of a bulk crystal in our DFT code (11 atoms): 8 s on 16 vCPUs (AMD EPYC).", "r²SCAN+rVV10 relaxation of a slab in our DFT code, 3 runs (54 to 164 atoms): 78 to 824 s each on 16 vCPUs (AMD EPYC).", "r²SCAN+rVV10 single point of a slab in our DFT code (164 atoms): 246 s on 60 vCPUs (Intel Xeon).", "r²SCAN+rVV10 single point of a slab in our DFT code, 2 runs (54 to 110 atoms): 93 to 106 s each on 16 vCPUs (AMD EPYC)."]}